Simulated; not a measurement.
{"property": "how strain changes a point defect's energies", "host": "crystalline InGaZnO4 with Ga and Zn ordered", "formula": "InGaZnO4", "defect": "Al on a site of Ga", "symbol": "Al_Ga", "method": "Plane-wave PAW DFT, in a supercell of 168 sites with one k-point away from Γ, Gaussian smearing of 0.01 eV and no symmetry, at 0 K and without vibrations, dispersion or spin–orbit coupling. Each charge starts from its own lowest site, structure and spin, which a search of many sites, rebonded shapes and random moves had found in r²SCAN and HSE06, without strain and with an older build. HSE06 relaxed the atoms to 0.005 eV/Å without strain, and to 0.01 at each strain of the series. DD-r²SCAN and r²SCAN each moved the atoms again, without strain. Each method has its own lattice and elastic constants, and its cutoff's middle is 510 eV in HSE06, 570 eV in DD-r²SCAN and 570 eV in r²SCAN. DD-r²SCAN is a dielectric-dependent global hybrid on r²SCAN, whose 24.7% of exact exchange is the inverse of r²SCAN's optical permittivity. Each relaxed cell was searched for lower electronic states. A strained one starts from the unstrained structure and magnetic order, so another form may come lower under strain. Dipoles come from the stress less the perfect supercell's, averaged over the defect's own symmetry.", "known_error": "Against measurements, and as a share of their mean size, HSE06 missed the volumes of 12 dopants in Si, Ge, GaAs and diamond by 20% on average, the pressure shifts of 16 levels in Si, Ge, GaAs and InP by 19%, and the traceless dipoles of 6 defects in Si and diamond by 26%, with every clear sign right. Most of those levels' shifts are largely the band's own. No other host was checked, and so no oxide or nitride.", "definitions": "Strain and stress are positive in tension. The conventional cell's a lies along x and its b in the plane of x and y, and tensors are listed as xx, yy, zz, yz, xz and xy. The elastic dipole is minus the formation energy's slope in the strain, with the atoms' chemical potentials fixed. The relaxation volume is that energy's slope in the pressure, where 1 Å³ is 6.24 meV/GPa. It's the crystal's change of volume at a fixed number of sites. An atom's listed neighbours are only its nearest, and may leave out bonds that are over about a tenth longer. Under biaxial strain the crystal is a film on the named plane with a free face, and under uniaxial stress a bar along the named direction with free sides, both by linear elasticity. The values hold only for the printed form and its copies under the host's symmetry. Any form on an unlike site or along an unlike bond wasn't strained, though it can lie close in energy and have slopes of the other sign.", "notes": [], "host_crystal": {"space_group": "P2/m", "a_b_c_Å": {"HSE06": [5.751, 3.292, 8.862], "DD-r²SCAN": [5.718, 3.272, 8.774], "r²SCAN": [5.758, 3.296, 8.828]}, "β_in_HSE06_degrees": 103.1, "volume_per_atom_Å3": {"HSE06": 11.67, "DD-r²SCAN": 11.42, "r²SCAN": 11.65}, "bulk_modulus_GPa": {"HSE06": 171, "DD-r²SCAN": 189, "r²SCAN": 176}, "elastic_constants_in_HSE06_GPa": {"C11": 278, "C12": 146, "C13": 133, "C15": 8, "C22": 283, "C23": 132, "C25": -10, "C33": 206, "C35": 2, "C44": 73, "C46": -11, "C55": 71, "C66": 66}, "band_gap_eV": {"HSE06": 3.03, "DD-r²SCAN": 4.2, "r²SCAN": 1.79}, "gap_under_pressure_meV_per_GPa": {"HSE06": 23.1, "DD-r²SCAN": 23.0, "r²SCAN": 19.7}}, "states": [{"charge": 0, "net_spin_μB": 0, "structure_in_HSE06": {"point_group_within_0.1_Å": "m", "in_words": "One Al has 4 O at 1.80 to 1.89 Å and 1 O at 2.10 Å, and lies on a site of Ga, which in the perfect crystal has 5 neighbours at a mean 1.95 Å.", "nearest_atoms_Å": ["Al 0.00 0.00 0.00", "O -1.78 0.00 -0.27", "O 0.87 1.60 -0.17", "O 0.88 -1.59 -0.16", "O 0.00 0.00 1.89", "O 0.00 0.00 -2.10"]}, "Bader_charges_and_volumes_in_HSE06": "Al +2.57 e and 3.5 Å³; the perfect host's Ga +1.99 e and 8.0 Å³; the perfect host's In +1.98 e and 11.6 Å³; the perfect host's O -1.33 e and 13.1 Å³; the perfect host's Zn +1.35 e and 9.8 Å³", "elastic_dipole_eV": {"HSE06": [-3.6, -3.7, -4.1, 0.0, -0.3, 0.0], "DD-r²SCAN": [-3.6, -3.8, -4.1, 0.0, -0.3, 0.0], "r²SCAN": [-3.5, -3.7, -3.9, 0.0, -0.3, 0.0]}, "relaxation_volume_Å3": {"HSE06": -3.6, "DD-r²SCAN": -3.3, "r²SCAN": -3.4}, "slopes_of_the_formation_energy": {"meV_per_%_of_biaxial_strain": {"(0 0 1)": {"HSE06": 20, "DD-r²SCAN": 24, "r²SCAN": 24}}, "meV_per_%_of_strain_under_uniaxial_stress": {"[1 0 0]": {"HSE06": 5, "DD-r²SCAN": 6, "r²SCAN": 7}}}}], "agreement_of_the_methods": "Each of the defect's volumes and slopes has 3 methods. Of the 2 that aren't close to zero, they agree on every sign, and their range is a median 13% of the largest size. With r²SCAN in a supercell of 336 sites with its own shape and k-point, the relaxation volume of the charge 0 is -3.4 Å³ against -3.4, which differs by 0% of the host's volume per atom. Its dipole's components change by up to 0.0 eV and its principal values by 0.0, of at most 4.1.", "series_in_HSE06": {"hydrostatic_pressure": {"volume_change_%": [-1.5, 0.0, 1.5], "pressure_GPa": [2.68, 0.0, -2.45], "band_gap_eV": [3.092, 3.032, 2.974], "charge_0": {"change_in_formation_energy_meV": [-59, 0, 57], "mean_distance_from_Al_to_its_4_nearest_O_Å": [1.83, 1.837, 1.843]}}, "biaxial_strain_on_(0 0 1)": {"strain_%": [-2.0, -1.0, 0.0, 1.0, 2.0], "stress_GPa": [-5.47, -2.64, 0.0, 2.47, 4.77], "volume_change_per_unit_strain": 0.71, "band_gap_eV": [3.303, 3.166, 3.032, 2.904, 2.783], "charge_0": {"change_in_formation_energy_meV": [-52, -23, 0, 18, 34], "mean_distance_from_Al_to_its_4_nearest_O_Å": [1.812, 1.826, 1.837, 1.846, 1.855]}}, "uniaxial_stress_along_[1 0 0]": {"strain_%": [-1.0, 0.0, 1.0], "stress_GPa": [-1.73, 0.0, 1.7], "volume_change_per_unit_strain": 0.24, "band_gap_eV": [3.063, 3.032, 3.002], "charge_0": {"change_in_formation_energy_meV": [-6, 0, 5], "mean_distance_from_Al_to_its_4_nearest_O_Å": [1.834, 1.837, 1.839]}}}, "run_times": ["HSE06 relaxation and search for lower states of the perfect supercell, in the DFT code (168 atoms): 39 s on one H100.", "HSE06 relaxation and search for lower states, in the DFT code (168 atoms): 35 s on one H200.", "HSE06 relaxations and searches for lower states under strain of the perfect supercell, in the DFT code, 3 runs (168 atoms): 62 to 110 s each on one H200.", "HSE06 relaxations and searches for lower states under strain, in the DFT code (168 atoms): 200 s on one H200.", "DD-r²SCAN relaxation and search for lower states of the perfect supercell, in the DFT code (168 atoms): 48 s on one H200.", "DD-r²SCAN relaxation and search for lower states, in the DFT code (168 atoms): 44 s on one H200.", "r²SCAN relaxation and search for lower states of the perfect supercell, in the DFT code (168 atoms): 88 s on 16 vCPUs (AMD EPYC).", "r²SCAN relaxation and search for lower states, in the DFT code (168 atoms): 83 s on 16 vCPUs (AMD EPYC).", "r²SCAN relaxation and search for lower states of the perfect supercell, in the DFT code (336 atoms): 210 s on 32 vCPUs (AMD EPYC).", "r²SCAN relaxation and search for lower states, in the DFT code (336 atoms): 183 s on 32 vCPUs (AMD EPYC)."]}